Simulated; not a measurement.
{"material": "Fd-3m ZnGa₂O₄(111) on R-3m CuInO₂(01-12)", "family": "junctions of semiconductors and insulators", "design": {"substrate": "CuInO2", "film": "ZnGa2O4", "fit": 1}, "method": "One abrupt interface between two stoichiometric slabs in vacuum, at 0 K, with the film strained to the substrate. Indices are on the axes of each space group's standard setting. Each crystal was relaxed beforehand in r²SCAN+rVV10 in VASP. The learned potential PET-MAD ranked its faces and endings, and with D3 chose the arrangement, and but for magnetic metals and some other magnets set the film's thinning and inner displacements and each slab's far face, which DFT holds as they are. r²SCAN+rVV10 in our DFT code (PAW, 480 eV, dipole correction) relaxed up to 6 Å on each side of the interface, and the same atoms of each slab alone, for up to three pairs of endings. The values are those of the pair with the highest work of separation less the cost of its two cuts, which is the potential's less what the bare slabs gain in DFT. Band edges are those of the unstrained bulk crystals in HSE06, plus any spin–orbit shift from r²SCAN in VASP, lined up by the atoms' potentials in each slab's middle, and followed to the interface along any field there.", "check_against_measurements": {"summary": "The valence offsets were compared with published measurements on 103 pairs, whatever face was measured, and the conduction offsets on 40, many of them derived from measured gaps. They were 0.91 and 0.93 eV off (root mean square). Half of the valence offsets were within 0.38 eV, but 19 missed by over 1 eV, and the worst by 3.9 eV. Sorted afterwards, those with a face that is said to be made neutral by a partly filled plane, or with a warning of a field, did no better than predicting no change, and those with a gap of over 6 eV were about 1.2 eV off. The work and the dipole are unchecked. About a fifth of the library was added after this comparison: most of its magnets, ordered alloys and semimetals, every crystal of over 24 atoms, and those with Pr, Nd or a noble gas.", "properties": {"valence offset": {"bar": "missed, with a mean error in a change of 0.92 eV, against a bar of 0.35 and 1.76 for predicting no change", "least_change_taken_as_resolved": "0.95 eV"}, "conduction offset": {"bar": "missed, with a mean error in a change of 0.70 eV, against a bar of 0.35 and 1.42 for predicting no change", "least_change_taken_as_resolved": "0.95 eV"}}}, "known_limit": "Our DFT code often warns that a k-mesh, which is shifted off Γ, lacks the crystal's symmetry. For 107 bulk crystals with that warning, the HSE06 gaps were within 0.1 eV of VASP's. Its effect on the slabs is untested.", "warnings": ["Nothing tests how far the two crystals would react in time, or whether this interface could be grown. Other faces, endings or oxygen contents can give very different values."], "caution": "Some of these results are doubtful; see the notes after them.", "substrate": {"formula": "CuInO2", "space_group": "R-3m", "lattice_lengths_A": [3.299, 3.299, 17.358], "face": "(01-12)", "cells_in_the_ending": 1, "outer_planes_before_relaxing": "O, CuIn at 0.6 Å, O at 1.1 Å, O at 2.7 Å", "on_the_relaxed_bare_face": "each element's outermost atom lies at a depth of 0.0 Å for O, 0.6 Å for Cu and 0.6 Å for In", "hse06_gap_eV": 1.69, "r2scan_rvv10_gap_without_spin_orbit_coupling_eV": 0.66, "spin_orbit_coupling_included": true, "bare_ionisation_energy_eV": 5.67, "bare_electron_affinity_eV": 3.98}, "film": {"formula": "ZnGa2O4", "space_group": "Fd-3m", "lattice_lengths_A": [8.322, 8.322, 8.322], "face": "(111)", "cells_in_the_ending": 2, "outer_planes_before_relaxing": "Ga, Zn₂ at 0.6 Å, O₈ at 1.3 Å, Ga₆ at 2.4 Å", "on_the_relaxed_bare_face": "each element's outermost atom lies at a depth of 0.0 Å for Ga, 0.7 Å for Zn and 0.8 Å for O", "note": "The lattice lengths are the unstrained crystal's, and the bare levels the strained film's.", "hse06_gap_eV": 4.42, "r2scan_rvv10_gap_without_spin_orbit_coupling_eV": 3.2, "spin_orbit_coupling_included": true, "bare_ionisation_energy_eV": 6.5, "bare_electron_affinity_eV": 2.09}, "fit": "2 cells of ZnGa₂O₄(111) on 3 of CuInO₂(01-12), with [1-10] along [01-1-1], in 60.3 Å² and 220 atoms; the film is strained by +3.5% and −2.9% in the plane and −0.1% along its normal", "values": {"valence_offset_eV": -2.2, "conduction_offset_eV": 0.53, "work_of_separation_J_per_m2": 1.59, "shortest_distance_across_A": 1.83, "interface_dipole_eV": -1.37, "alignment": "straddling (type I), with the lower conduction edge in CuInO₂ and the higher valence edge in CuInO₂"}, "standard_errors": {"valence_offset_eV": 0.11, "conduction_offset_eV": 0.11, "interface_dipole_eV": 0.11}, "definitions": {"valence_offset_eV": "The film's valence edge less the substrate's.", "conduction_offset_eV": "The film's conduction edge less the substrate's.", "work_of_separation_J_per_m2": "The energy to part the interface into two relaxed slabs, with the film still strained.", "shortest_distance_across_A": "The shortest distance between an atom of the substrate and one of the film.", "interface_dipole_eV": "How far joining raises the film's levels against the substrate's, from where a common vacuum level puts them.", "standard_errors": "Rough allowances for tied endings, a field in a slab, charge in r²SCAN's bands or a semimetal's gap on the k-mesh. They aren't statistical, and leave out the method's own error."}, "search": ["the learned potential PET-MAD, with D3's dispersion, relaxed 32 placings, and has a work of separation of 1.58 J/m² for this one", "CuInO₂ ends, before relaxing and in one cell of its face, in O, CuIn at 0.6 Å, O at 1.1 Å, O at 2.7 Å", "ZnGa₂O₄(111) is made neutral by a partly filled outer plane, and ends, before relaxing and in 2 cells of its face, in Ga, Zn₂ at 0.6 Å, O₈ at 1.3 Å, Ga₆ at 2.4 Å"], "other_endings": [], "bonding": "shortest distance across 1.83 Å (Ga–O, the film's atom first); contacts within 1.17 times their covalent radii and 0.7 Å of both atoms' shortest: Ga–O 1.7 per nm² at 1.83 Å, Zn–O 1.7 per nm² at 2.06 Å, O–In 3.3 per nm² at 2.28–2.37 Å, Ga–Cu 1.7 per nm² at 2.38 Å, Zn–Cu 1.7 per nm² at 2.49 Å, Zn–In 1.7 per nm² at 2.91 Å", "structure": {"cell_A": [[0.0, 6.091, 0.0], [-9.898, 0.0, 0.0], [0.0, 0.0, 56.0]], "symbols": "O Cu In O O Cu In O O Cu In O O Cu In O O Cu In O O Cu In O O Cu In O O Cu In O O Cu In O O Cu In O O Cu In O O Cu In O O Cu In O O Cu In O O Cu In O O Cu In O O Cu In O O Cu In O O Cu In O O Cu In O O Cu In O O Cu In O O Cu In O O Cu In O O Cu In O O Cu In O O Cu In O Ga Zn Zn O O O O O O O O Ga Ga Ga Ga Ga Ga O O O O O O O O Zn Zn Ga Ga Zn Zn O O O O O O O O Ga Ga Ga Ga Ga Ga O O O O O O O O Zn Zn Ga Ga Zn Zn O O O O O O O O Ga Ga Ga Ga Ga Ga O O O O O O O O Zn Zn Ga Ga Zn Zn O O O O O O O O Ga Ga Ga Ga Ga Ga O O O O O O O O Zn Zn Ga", "substrate_atoms": 108, "positions_from_the_learned_potential_A": [[-3.3, 0.64, 6.81], [-3.3, 5.0, 7.41], [-4.95, 1.77, 7.41], [-3.3, 3.21, 7.83], [-4.95, 1.6, 9.56], [-4.95, 5.95, 10.12], [-3.3, 2.92, 10.02], [-4.95, 4.2, 10.62], [-3.3, 2.47, 12.17], [-3.3, 0.73, 12.74], [-4.95, 3.78, 12.74], [-3.3, 5.08, 13.32], [-4.95, 3.36, 14.88], [-4.95, 1.62, 15.46], [-3.3, 4.67, 15.46], [-4.95, 5.98, 16.03], [-3.3, 4.26, 17.6], [-3.3, 2.52, 18.17], [-4.95, 5.56, 18.17], [-3.3, 0.78, 18.74], [-4.95, 5.15, 20.31], [-4.95, 3.41, 20.88], [-3.3, 0.37, 20.88], [-4.95, 1.67, 21.46], [-3.3, 6.04, 23.03], [-3.3, 4.3, 23.6], [-4.95, 1.26, 23.6], [-6.6, 2.57, 24.17], [-4.97, 0.84, 25.75], [-5.0, 5.2, 26.36], [-3.34, 2.22, 26.28], [-4.96, 3.44, 26.89], [-3.28, 1.73, 28.46], [-6.66, 5.9, 28.43], [-5.02, 2.87, 29.19], [-6.59, 4.26, 29.24], [-0.0, 0.64, 6.81], [-9.9, 5.0, 7.41], [-1.65, 1.77, 7.41], [-9.9, 3.21, 7.83], [-1.65, 1.6, 9.56], [-1.65, 5.95, 10.12], [-0.0, 2.92, 10.02], [-1.65, 4.2, 10.62], [-0.0, 2.47, 12.17], [-0.0, 0.73, 12.74], [-1.65, 3.78, 12.74], [-0.0, 5.08, 13.32], [-1.65, 3.36, 14.88], [-1.65, 1.62, 15.46], [-0.0, 4.67, 15.46], [-1.65, 5.98, 16.03], [-0.0, 4.26, 17.6], [-0.0, 2.52, 18.17], [-1.65, 5.56, 18.17], [-0.0, 0.78, 18.74], [-1.65, 5.15, 20.31], [-1.65, 3.41, 20.88], [-0.0, 0.37, 20.88], [-1.65, 1.67, 21.46], [-0.0, 6.04, 23.03], [-0.0, 4.3, 23.6], [-1.65, 1.26, 23.6], [-3.3, 2.57, 24.17], [-1.66, 0.86, 25.75], [-1.64, 5.21, 26.26], [-9.82, 2.12, 26.33], [-1.63, 3.44, 26.72], [-9.86, 1.58, 28.47], [-3.3, 5.99, 28.14], [-1.54, 3.03, 28.81], [-3.32, 4.32, 29.03], [-6.6, 0.64, 6.81], [-6.6, 5.0, 7.41], [-8.25, 1.77, 7.41], [-6.6, 3.21, 7.83], [-8.25, 1.6, 9.56], [-8.25, 5.95, 10.12], [-6.6, 2.92, 10.02], [-8.25, 4.2, 10.62], [-6.6, 2.47, 12.17], [-6.6, 0.73, 12.74], [-8.25, 3.78, 12.74], [-6.6, 5.08, 13.32], [-8.25, 3.36, 14.88], [-8.25, 1.62, 15.46], [-6.6, 4.67, 15.46], [-8.25, 5.98, 16.03], [-6.6, 4.26, 17.6], [-6.6, 2.52, 18.17], [-8.25, 5.56, 18.17], [-6.6, 0.78, 18.74], [-8.25, 5.15, 20.31], [-8.25, 3.41, 20.88], [-6.6, 0.37, 20.88], [-8.25, 1.67, 21.46], [-6.6, 6.04, 23.03], [-6.6, 4.3, 23.6], [-8.25, 1.26, 23.6], [-9.9, 2.57, 24.17], [-8.22, 0.81, 25.71], [-8.22, 5.18, 26.3], [-6.64, 2.22, 26.36], [-8.27, 3.44, 26.75], [-6.65, 1.65, 28.49], [-9.83, 5.88, 28.82], [-8.29, 2.73, 29.69], [-9.82, 4.15, 29.28], [-4.75, 2.44, 49.19], [-1.26, 2.43, 48.45], [-6.41, 5.48, 48.5], [-0.6, 4.09, 48.19], [-3.19, 2.43, 48.3], [-0.6, 0.78, 48.19], [-5.48, 1.02, 48.4], [-8.13, 5.48, 48.06], [-5.48, 3.86, 48.4], [-8.02, 2.44, 48.04], [-3.17, 5.48, 48.04], [-3.91, 4.03, 47.03], [-6.54, 2.43, 46.93], [-3.9, 0.84, 47.03], [-8.91, 0.89, 47.17], [-1.43, 5.48, 47.23], [-8.91, 3.97, 47.17], [-4.78, 2.44, 46.17], [-9.74, 5.48, 46.04], [-2.42, 0.78, 45.85], [-9.63, 2.43, 45.94], [-2.42, 4.1, 45.86], [-7.33, 3.8, 45.84], [-4.75, 5.48, 45.96], [-7.33, 1.07, 45.84], [-1.53, 2.44, 45.25], [-6.58, 5.48, 45.23], [-8.22, 2.44, 44.66], [-3.18, 5.48, 44.66], [-4.85, 2.43, 44.06], [-9.81, 5.48, 44.12], [-4.01, 4.11, 43.41], [-6.7, 2.43, 43.38], [-4.02, 0.76, 43.41], [-8.96, 1.07, 43.41], [-1.75, 5.48, 43.38], [-8.97, 3.8, 43.41], [-1.63, 2.43, 43.29], [-6.58, 5.48, 43.29], [-7.38, 3.96, 42.25], [-9.86, 2.43, 42.25], [-7.38, 0.91, 42.25], [-2.43, 0.91, 42.25], [-4.91, 5.48, 42.25], [-2.43, 3.96, 42.25], [-8.18, 2.43, 41.21], [-3.23, 5.48, 41.21], [-5.8, 0.75, 41.1], [-3.12, 2.43, 41.13], [-5.8, 4.11, 41.1], [-0.85, 3.8, 41.1], [-8.07, 5.48, 41.13], [-0.85, 1.07, 41.1], [-4.95, 2.43, 40.46], [-0.0, 5.48, 40.46], [-1.61, 2.43, 39.85], [-6.56, 5.48, 39.85], [-8.16, 2.43, 39.25], [-3.21, 5.48, 39.25], [-7.31, 4.11, 38.61], [-0.1, 2.43, 38.58], [-7.32, 0.76, 38.6], [-2.36, 1.07, 38.61], [-5.05, 5.48, 38.58], [-2.37, 3.8, 38.6], [-4.93, 2.43, 38.49], [-9.88, 5.48, 38.49], [-0.78, 3.96, 37.45], [-3.26, 2.43, 37.45], [-0.78, 0.91, 37.45], [-5.73, 0.91, 37.45], [-8.21, 5.48, 37.45], [-5.73, 3.96, 37.45], [-1.58, 2.43, 36.41], [-6.53, 5.48, 36.41], [-9.1, 0.75, 36.3], [-6.42, 2.43, 36.32], [-9.1, 4.11, 36.3], [-4.15, 3.8, 36.3], [-1.47, 5.48, 36.32], [-4.15, 1.07, 36.3], [-8.27, 2.43, 35.62], [-3.31, 5.48, 35.69], [-4.96, 2.42, 35.06], [-9.85, 5.49, 35.07], [-1.62, 2.42, 34.51], [-6.6, 5.47, 34.47], [-0.8, 4.08, 33.88], [-3.45, 2.41, 33.71], [-0.81, 0.78, 33.85], [-5.77, 1.08, 33.76], [-8.4, 5.48, 33.78], [-5.76, 3.77, 33.8], [-8.32, 2.39, 33.66], [-3.4, 5.5, 33.7], [-4.24, 3.96, 32.71], [-6.7, 2.41, 32.55], [-4.24, 0.92, 32.65], [-9.1, 0.88, 32.56], [-1.65, 5.47, 32.81], [-9.15, 3.96, 32.62], [-4.96, 2.48, 31.47], [-0.09, 5.49, 31.73], [-2.63, 0.73, 31.5], [-9.83, 2.41, 31.53], [-2.59, 4.11, 31.64], [-7.58, 3.8, 31.56], [-4.89, 5.49, 31.5], [-7.54, 1.07, 31.36], [-1.76, 2.41, 31.6], [-6.8, 5.44, 30.91], [-3.31, 5.43, 30.49]], "relaxed_positions_A": [[-3.3, 0.64, 6.81], [-3.3, 5.0, 7.41], [-4.95, 1.77, 7.41], [-3.3, 3.21, 7.83], [-4.95, 1.6, 9.56], [-4.95, 5.95, 10.12], [-3.3, 2.92, 10.02], [-4.95, 4.2, 10.62], [-3.3, 2.47, 12.17], [-3.3, 0.73, 12.74], [-4.95, 3.78, 12.74], [-3.3, 5.08, 13.32], [-4.95, 3.36, 14.88], [-4.95, 1.62, 15.46], [-3.3, 4.67, 15.46], [-4.95, 5.98, 16.03], [-3.3, 4.26, 17.6], [-3.3, 2.52, 18.17], [-4.95, 5.56, 18.17], [-3.3, 0.78, 18.74], [-4.95, 5.15, 20.31], [-4.95, 3.41, 20.88], [-3.3, 0.37, 20.88], [-4.95, 1.67, 21.46], [-3.3, 6.04, 23.03], [-3.3, 4.3, 23.6], [-4.95, 1.26, 23.6], [-6.6, 2.57, 24.17], [-4.97, 0.85, 25.76], [-4.99, 5.2, 26.35], [-3.34, 2.22, 26.27], [-4.96, 3.45, 26.9], [-3.26, 1.76, 28.47], [-6.62, 5.94, 28.49], [-5.02, 2.9, 29.16], [-6.59, 4.28, 29.26], [-0.0, 0.64, 6.81], [-9.9, 5.0, 7.41], [-1.65, 1.77, 7.41], [-9.9, 3.21, 7.83], [-1.65, 1.6, 9.56], [-1.65, 5.95, 10.12], [-0.0, 2.92, 10.02], [-1.65, 4.2, 10.62], [0.0, 2.47, 12.17], [0.0, 0.73, 12.74], [-1.65, 3.78, 12.74], [0.0, 5.08, 13.32], [-1.65, 3.36, 14.88], [-1.65, 1.62, 15.46], [0.0, 4.67, 15.46], [-1.65, 5.98, 16.03], [0.0, 4.26, 17.6], [0.0, 2.52, 18.17], [-1.65, 5.56, 18.17], [0.0, 0.78, 18.74], [-1.65, 5.15, 20.31], [-1.65, 3.41, 20.88], [0.0, 0.37, 20.88], [-1.65, 1.67, 21.46], [0.0, 6.04, 23.03], [0.0, 4.3, 23.6], [-1.65, 1.26, 23.6], [-3.3, 2.57, 24.17], [-1.66, 0.86, 25.75], [-1.64, 5.21, 26.24], [-9.83, 2.12, 26.32], [-1.63, 3.44, 26.72], [-9.86, 1.62, 28.48], [-3.28, 6.02, 28.18], [-1.54, 3.06, 28.8], [-3.32, 4.32, 29.05], [-6.6, 0.64, 6.81], [-6.6, 5.0, 7.41], [-8.25, 1.77, 7.41], [-6.6, 3.21, 7.83], [-8.25, 1.6, 9.56], [-8.25, 5.95, 10.12], [-6.6, 2.92, 10.02], [-8.25, 4.2, 10.62], [-6.6, 2.47, 12.17], [-6.6, 0.73, 12.74], [-8.25, 3.78, 12.74], [-6.6, 5.08, 13.32], [-8.25, 3.36, 14.88], [-8.25, 1.62, 15.46], [-6.6, 4.67, 15.46], [-8.25, 5.98, 16.03], [-6.6, 4.26, 17.6], [-6.6, 2.52, 18.17], [-8.25, 5.56, 18.17], [-6.6, 0.78, 18.74], [-8.25, 5.15, 20.31], [-8.25, 3.41, 20.88], [-6.6, 0.37, 20.88], [-8.25, 1.67, 21.46], [-6.6, 6.04, 23.03], [-6.6, 4.3, 23.6], [-8.25, 1.26, 23.6], [-9.9, 2.57, 24.17], [-8.22, 0.8, 25.72], [-8.24, 5.16, 26.29], [-6.64, 2.22, 26.35], [-8.27, 3.43, 26.8], [-6.66, 1.68, 28.5], [-9.87, 5.93, 28.85], [-8.28, 2.8, 29.64], [-9.84, 4.19, 29.31], [-4.76, 2.44, 49.21], [-1.27, 2.44, 48.47], [-6.42, 5.49, 48.52], [-0.61, 4.1, 48.21], [-3.2, 2.44, 48.32], [-0.61, 0.79, 48.21], [-5.49, 1.02, 48.41], [-8.14, 5.49, 48.07], [-5.49, 3.86, 48.42], [-8.03, 2.44, 48.05], [-3.18, 5.49, 48.06], [-3.92, 4.04, 47.05], [-6.55, 2.44, 46.94], [-3.91, 0.85, 47.05], [-8.92, 0.9, 47.18], [-1.44, 5.49, 47.25], [-8.92, 3.98, 47.18], [-4.79, 2.44, 46.18], [-9.75, 5.49, 46.06], [-2.43, 0.78, 45.87], [-9.64, 2.44, 45.96], [-2.43, 4.1, 45.87], [-7.34, 3.81, 45.86], [-4.76, 5.49, 45.98], [-7.34, 1.08, 45.86], [-1.54, 2.44, 45.26], [-6.59, 5.49, 45.24], [-8.23, 2.44, 44.67], [-3.19, 5.49, 44.68], [-4.86, 2.44, 44.07], [-9.82, 5.49, 44.13], [-4.02, 4.12, 43.42], [-6.7, 2.44, 43.4], [-4.03, 0.76, 43.42], [-8.97, 1.07, 43.42], [-1.76, 5.49, 43.4], [-8.98, 3.81, 43.42], [-1.64, 2.44, 43.31], [-6.59, 5.49, 43.31], [-7.39, 3.96, 42.27], [-9.87, 2.44, 42.27], [-7.39, 0.92, 42.27], [-2.44, 0.92, 42.27], [-4.92, 5.49, 42.27], [-2.44, 3.96, 42.27], [-8.19, 2.44, 41.23], [-3.24, 5.49, 41.23], [-5.81, 0.76, 41.12], [-3.13, 2.44, 41.14], [-5.81, 4.12, 41.12], [-0.86, 3.81, 41.12], [-8.08, 5.49, 41.14], [-0.86, 1.07, 41.12], [-4.96, 2.44, 40.48], [-0.01, 5.49, 40.48], [-1.62, 2.44, 39.87], [-6.57, 5.49, 39.87], [-8.17, 2.44, 39.26], [-3.22, 5.49, 39.26], [-7.32, 4.12, 38.62], [-0.11, 2.44, 38.6], [-7.33, 0.76, 38.62], [-2.37, 1.07, 38.62], [-5.06, 5.49, 38.6], [-2.38, 3.81, 38.62], [-4.94, 2.44, 38.51], [-9.89, 5.49, 38.51], [-0.79, 3.96, 37.47], [-3.27, 2.44, 37.47], [-0.79, 0.92, 37.47], [-5.74, 0.92, 37.47], [-8.22, 5.49, 37.47], [-5.74, 3.96, 37.47], [-1.59, 2.44, 36.43], [-6.54, 5.49, 36.43], [-9.11, 0.76, 36.32], [-6.43, 2.44, 36.34], [-9.11, 4.12, 36.32], [-4.16, 3.81, 36.32], [-1.48, 5.49, 36.34], [-4.16, 1.07, 36.32], [-8.28, 2.44, 35.63], [-3.32, 5.49, 35.71], [-4.97, 2.43, 35.07], [-9.85, 5.5, 35.08], [-1.62, 2.43, 34.53], [-6.6, 5.48, 34.48], [-0.8, 4.09, 33.89], [-3.46, 2.42, 33.74], [-0.81, 0.78, 33.88], [-5.77, 1.09, 33.78], [-8.4, 5.49, 33.8], [-5.77, 3.78, 33.82], [-8.33, 2.4, 33.67], [-3.41, 5.51, 33.72], [-4.24, 3.96, 32.72], [-6.71, 2.42, 32.55], [-4.24, 0.93, 32.67], [-9.1, 0.89, 32.56], [-1.66, 5.48, 32.83], [-9.15, 3.97, 32.63], [-4.97, 2.49, 31.5], [-0.1, 5.5, 31.75], [-2.63, 0.74, 31.53], [-9.84, 2.42, 31.54], [-2.59, 4.12, 31.66], [-7.59, 3.81, 31.56], [-4.88, 5.5, 31.52], [-7.54, 1.07, 31.4], [-1.77, 2.42, 31.62], [-6.8, 5.45, 30.93], [-3.31, 5.44, 30.5]], "largest_force_eV_per_A": 0.031}, "notes_on_the_results": {"warnings": ["The slab of ZnGa₂O₄ carries a field, by which its levels are put 0.74 eV lower at the interface than in its middle. The values are less sure for that.", "Alone, the slab of ZnGa₂O₄ has states deep in its gap, as a face that isn't fully reconstructed does. Its bare levels, the dipole and the work may therefore be far from a real surface's, and so may the line-up where the crystals hardly bond."]}, "run_times": ["structure search with the learned potential PET-MAD and D3 (220 atoms): 755 s on 16 vCPUs (AMD EPYC).", "r²SCAN+rVV10 potentials and edges of a bulk crystal in our DFT code, 2 runs (4 to 14 atoms): 4 to 5 s each on 16 vCPUs (AMD EPYC).", "HSE06 band edges of a bulk crystal in our DFT code, 2 runs (4 to 14 atoms): 9 to 18 s each on 16 vCPUs (AMD EPYC, Intel Xeon).", "r²SCAN+rVV10 relaxation of a slab in our DFT code, 3 runs (108 to 220 atoms): 131 to 991 s each on 16 vCPUs (AMD EPYC, Intel Xeon).", "r²SCAN+rVV10 single point of a slab in our DFT code, 3 runs (108 to 220 atoms): 58 to 331 s each on 16 vCPUs (AMD EPYC)."]}